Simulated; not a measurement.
{"reaction": "In(NH2)Cl2 + NH3 → In(NH2)2Cl + HCl", "what": "Protolysis in the gas: the NH2 of NH3 takes the place of Cl on In, and that leaves with its H.", "about": "One reaction of two uncharged molecules in the gas. The first is a precursor for atomic layer or chemical vapour deposition, a fragment of one or the product of its earlier exchanges, and the other a co-reactant, etchant, by-product or radical that it may meet. Such reactions run where doses overlap, and are only analogues of those on a surface. The reaction was listed by rule, so the same pair may react faster in another way, and its molecules may never have been made. Each is taken as a monomer, though some, such as BH3 and many of Al's, dimerise. Formulas show which atoms are joined, and no multiple bonds.", "method": {"program": "PySCF 2.15.1, in Gaussian basis sets with density fitting. Elements beyond Kr have scalar-relativistic core potentials, and lighter ones no relativity.", "search": "The learned potential OrbMol-v2 searched each molecule's shapes, conformers and spins. It sought the path from random guesses with the bonds half made, and by drawing the free molecules together, and followed each saddle down on both sides. Isomers of one complex are taken to interconvert freely.", "structures": "The lowest few forms of each molecule and the lowest path's saddles were relaxed in ωB97X-D3(BJ), in def2-TZVP with def2-SVP on C and H. So were that path's intermediates, and the reactants' complex and the deepest one where the potential binds them by over 34 kJ/mol, in one whole spin. That functional also gave the harmonic vibrations (by finite differences), the dipoles, the Mayer bond orders and the Hirshfeld charges, whose free atoms are spherical, spin-restricted Hartree–Fock ones.", "energies": "Single points on those structures in def2-TZVPD, with no counterpoise correction. ωB97M-V is the main method, and each molecule has the spin that is lowest in it. Open shells are unrestricted, and so is a singlet saddle, pair's complex or molecule with a partly filled d shell, where ωB97X-D3(BJ) finds that lower. Those states were tested for stability only in that functional, from which the others start. The d⁰ molecules of Cr, Ru and Os were tested too, unless a doubt says otherwise, but are taken as open shells only where all four functionals prefer that by 8 kJ/mol or more, since exact exchange favours it. Other singlet molecules are restricted and untested. r²SCAN has no exact exchange, and usually puts barriers too low. Spin–orbit coupling is left out, but for the levels of free O, OH and halogen atoms, which are from separate first-order PBE0 runs in our DFT code.", "CCSD(T)": "On restricted Hartree–Fock orbitals with a frozen core, in def2-TZVPP, plus MP2's change on going to def2-QZVPP. It isn't extrapolated to a complete basis. Transition metals' outer s and p shells, and the d shells of Ga to Br and In to I, are correlated in these valence bases with no counterpoise correction, which overbinds their saddles and complexes (by up to 26 kJ/mol, or 39%, in a few tests in MP2).", "thermal_terms": "Ideal gases at 1 bar, of rigid rotors with unscaled harmonic vibrations, each in one conformer. The entropy of modes under about 100 cm⁻¹ is damped by Grimme's formula. All the methods share these terms.", "rates": "Transition-state theory from the free reactants over each saddle, with Eckart's tunnelling. That is in series with their meeting, as hard spheres 5 Å across, and with the products' parting, by detailed balance with such a meeting (or for a single product, with its falling apart at kT/h). They're forward rates, in the limit of high pressure, with any complex in a steady state. An error of 10 kJ/mol changes one eightfold at 300 °C. The shared entropies' error can be tenfold too, and isn't in the spread."}, "known_errors": ["Against measurements on small molecules, ωB97M-V missed three of our five marks. Its reaction enthalpies are off by 7 kJ/mol on average (8%) in 27 cases with no transition metal, which passed, and by 20 (24%) in 14 with one, which missed. Its 16 rates of abstraction are off threefold on average, which passed. Its 12 other rates are off twentyfold, and their changes between like cases by 106%, which missed. The worst are its only two of transition metals: Ti(NMe2)4 with NH3 is ten million times too slow, for no known reason, and Fe(CO)4 with H2, which changes spin, 20,000 times too fast. Its 20 activation energies are off by 7 kJ/mol (42%), which missed. In that order CCSD(T), which lacks that Ti case, is off by 6%, 16%, elevenfold, eightfold and 21%. Four more cases have no calculated rate. Nearly all the rates are of silanes and germanes, and none is of Mo, W, Ru, Rh or Ir, nor of an exchange between centres, a silylation, an addition to an oxo or a transfer of O.", "In 47 random cases with a rate, most of them small, a separate search from other random starts gave one over ten times higher in 1 (2%), by 300,000 times, and over ten times lower in 2.", "DFT refines only the potential's lowest saddle for a stage, unless that fails. "], "molecules": {"In(NH2)Cl2": {"spin": "singlet", "reacting_bonds": ["In–Cl 2.30 Å, order 1.02"], "charges_e": ["In +0.68"], "dipole_D": 2.93, "symmetry_number": 1}, "NH3": {"spin": "singlet", "reacting_bonds": ["H–N 1.01 Å, order 1.00"], "dipole_D": 1.7, "symmetry_number": 3}, "In(NH2)2Cl": {"spin": "singlet", "reacting_bonds": ["In–N 2.00 Å, order 1.11"], "charges_e": ["In +0.69"], "dipole_D": 3.51, "symmetry_number": 1}, "HCl": {"spin": "singlet", "reacting_bonds": ["H–Cl 1.28 Å, order 0.99"], "dipole_D": 1.26, "symmetry_number": 1}}, "reaction_enthalpy_at_298_K_kJ_mol": {"ωB97M-V": 97.2, "PW6B95-D3(BJ)": 101.5, "PBE0-D3(BJ)": 100.2, "r²SCAN-D4": 100.1, "CCSD(T)": 93.6, "range": "7.9 kJ/mol, 8% of their mean size", "signs": "agree"}, "of_which_zero_point_kJ_mol": -9.6, "reaction_entropy_at_298_K_J_mol_K": -1.5, "ωB97M-V_reaction_free_energy_at_1_bar_kJ_mol": {"100 °C": 97.6, "200 °C": 97.3, "300 °C": 96.7, "400 °C": 95.9}, "paths": [{"whole_spin": "singlet", "tries": 72, "path": "The lowest found. A lower one may exist.", "stages": [{"no_barrier": "On the potential the free products can fall together into the reactants' complex with no barrier. ωB97X-D3(BJ) single points at 21 places on that approach, from +0 to -237 kJ/mol over those molecules in their lowest spins, show none over 4 kJ/mol, though one between two of them wouldn't show, and that functional and basis tend to bind more than ωB97M-V does."}], "lowest_complexes_found": [{"what": "the reactants' complex", "enthalpy_over_the_free_reactants_at_298_K_kJ_mol": {"ωB97M-V": -104.4, "PW6B95-D3(BJ)": -97.1, "PBE0-D3(BJ)": -103.7, "r²SCAN-D4": -105.9, "range": "8.8 kJ/mol, 9% of their mean size", "signs": "agree"}, "entropy_at_298_K_J_mol_K": -137.3, "parting": ["In–Cl 2.34 Å, order 0.94", "H–N 1.02 Å, order 0.96"], "forming": ["In–N 2.29 Å, order 0.41", "H–Cl 3.16 Å, order 0.00"], "charge_on_the_first_reactants_atoms_e": -0.28}]}], "rates": {"no_saddle": "The methods enter only by the reaction's free energy, so their agreement says nothing of the rate's error.", "°C": [100, 200, 300, 400], "log10_rate_constant_cm3_per_molecule_and_s": {"ωB97M-V": [-23.1, -20.1, -18.1, -16.7], "PW6B95-D3(BJ)": [-23.7, -20.6, -18.5, -17.0], "PBE0-D3(BJ)": [-23.5, -20.4, -18.4, -16.9], "r²SCAN-D4": [-23.5, -20.4, -18.4, -16.9], "CCSD(T)": [-22.6, -19.7, -17.8, -16.4], "range": [1.1, 0.9, 0.7, 0.6]}, "ωB97M-V_log10_chance_per_collision": [-13.8, -10.9, -9.0, -7.6], "ωB97M-V_limited_at_300_°C_by": "the products' parting, so this is only a ceiling, and the need to line up can make the real rate far lower"}, "run_times": ["search over shapes, conformers and spins, with the learned potential OrbMol-v2, 4 runs (2 to 8 atoms): 10 to 20 s each on 4 vCPUs (AMD EPYC).", "ωB97X-D3(BJ) relaxations and vibrations, and single points in four functionals, in PySCF, 2 runs (6 to 8 atoms): 109 to 148 s each on 8 vCPUs (AMD EPYC).", "ωB97X-D3(BJ) relaxations and vibrations, and single points in four functionals, in PySCF, 2 runs (2 to 4 atoms): 8 to 16 s each on 4 vCPUs (AMD EPYC).", "search for a reaction's path, with the learned potential OrbMol-v2 (10 atoms): 215 s on 16 vCPUs (AMD EPYC).", "ωB97X-D3(BJ) single points along a path, in PySCF (10 atoms): 159 s on 8 vCPUs (AMD EPYC).", "ωB97X-D3(BJ) relaxation of a complex, its vibrations, and single points in four functionals, in PySCF (10 atoms): 271 s on 8 vCPUs (AMD EPYC).", "CCSD(T) in a triple-zeta basis, and MP2 in that and a quadruple-zeta one, in PySCF, 2 runs (6 to 8 atoms): 129 to 213 s each on 8 vCPUs (Intel Xeon).", "CCSD(T) in a triple-zeta basis, and MP2 in that and a quadruple-zeta one, in PySCF, 2 runs (2 to 4 atoms): 4 to 8 s each on 4 vCPUs (AMD EPYC)."]}